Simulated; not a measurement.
{"series": "Wet etching of Si(OH)₃–F, with 4 further water molecules", "what_changes": "the etchant", "about": "These values are gathered from the members' own records, and the series may have further members that aren't given here. A pair of members is compared in the methods that have both. The methods disagree on it if two put it in opposite orders, each by more than any stated margin, and it's otherwise too close to tell if one is within that margin. Signs are counted likewise. A percentage is null where the mean size is within the margin. Agreement between methods doesn't show that they're right.", "quantities": [{"quantity": "the free-energy barrier at 25 °C, in kJ/mol, as the largest rise from the separate reactants, their complex or an intermediate", "methods_and_checks": ["Each cluster is a free molecule, whose name gives the bond that breaks after a dash, or as atoms 1 and 2 of its SMILES, and one step's rate isn't a film's etch rate. The functionals' values are def2-TZVPD single points by PySCF 2.15.1, in SMD water unless another continuum is named, on B3LYP-D4's structures, which a learned potential proposed, and with B3LYP-D4's vibrations. Any CCSD(T) is Psi4 1.11's DLPNO, with MP2's correction to the basis limit and ωB97M-V's solvation. The separate reactants are the cluster alone, and the etchant with its waters, each at 1 mol/L but for water, which is pure. Every method's barrier is along the path whose top is the lowest found by ωB97M-V, though it may start from a minimum beside that path, and every method's highest free energy is on that same path, which needn't be the lowest by the other methods. These calculations missed their check against measurements. ωB97M-V's barriers are 13 kJ/mol (17%) off on average for molecules in water, and order 49 of 53 clearly different pairs rightly, but its differences are about as far off as the measured ones are large. Against films' etch rates it's 27 kJ/mol (30%) off for Si, Ge and their compounds, and 44 (54%) too low for metals' oxides. It orders only 24 of 35 clear pairs of films rightly, and wrongly makes nitride faster than silica in dilute HF, and Ge slower than Si in H₂O₂.", {"for": ["OH⁻", "H₃O⁺ (hydrolysis)"], "about": "Water's own path also runs in such a bath, so a barrier above water's doesn't mean that this etchant slows the step."}, {"for": ["H₃O⁺ (hydrolysis)"], "about": "H₃O⁺ has to stay beside the bond, and one of its own few waters attacks, so its barrier is probably higher than in a bath. "}], "members": [{"member": "water", "note": "Associative.", "ωB97M-V": 73.6, "PBE0-D3(BJ)": 69.5, "r²SCAN-D4": 60.8, "LC-ωPBE-D3(BJ)": 72.4, "CCSD(T)": 88.7, "ωB97M-V in C-PCM": 83.9}, {"member": "OH⁻", "note": "Associative.", "ωB97M-V": 45.9, "PBE0-D3(BJ)": 47.2, "r²SCAN-D4": 44.8, "LC-ωPBE-D3(BJ)": 44.2, "CCSD(T)": 48.4, "ωB97M-V in C-PCM": 40.6}, {"member": "H₃O⁺ (hydrolysis)", "note": "Associative.", "PBE0-D3(BJ)": 87.3, "r²SCAN-D4": 79.3, "LC-ωPBE-D3(BJ)": 89.1, "CCSD(T)": 104.8}]}, {"quantity": "the path's highest free energy above the separate reactants at 25 °C, in kJ/mol", "methods_and_checks": ["Each cluster is a free molecule, whose name gives the bond that breaks after a dash, or as atoms 1 and 2 of its SMILES, and one step's rate isn't a film's etch rate. The functionals' values are def2-TZVPD single points by PySCF 2.15.1, in SMD water unless another continuum is named, on B3LYP-D4's structures, which a learned potential proposed, and with B3LYP-D4's vibrations. Any CCSD(T) is Psi4 1.11's DLPNO, with MP2's correction to the basis limit and ωB97M-V's solvation. The separate reactants are the cluster alone, and the etchant with its waters, each at 1 mol/L but for water, which is pure. Every method's barrier is along the path whose top is the lowest found by ωB97M-V, though it may start from a minimum beside that path, and every method's highest free energy is on that same path, which needn't be the lowest by the other methods. These calculations missed their check against measurements. ωB97M-V's barriers are 13 kJ/mol (17%) off on average for molecules in water, and order 49 of 53 clearly different pairs rightly, but its differences are about as far off as the measured ones are large. Against films' etch rates it's 27 kJ/mol (30%) off for Si, Ge and their compounds, and 44 (54%) too low for metals' oxides. It orders only 24 of 35 clear pairs of films rightly, and wrongly makes nitride faster than silica in dilute HF, and Ge slower than Si in H₂O₂.", {"for": ["OH⁻", "H₃O⁺ (hydrolysis)"], "about": "Water's own path also runs in such a bath, so a barrier above water's doesn't mean that this etchant slows the step."}, {"for": ["H₃O⁺ (hydrolysis)"], "about": "H₃O⁺ has to stay beside the bond, and one of its own few waters attacks, so its barrier is probably higher than in a bath. "}], "members": [{"member": "water", "ωB97M-V": 73.6, "PBE0-D3(BJ)": 69.5, "r²SCAN-D4": 60.8, "LC-ωPBE-D3(BJ)": 72.4, "CCSD(T)": 88.7, "ωB97M-V in C-PCM": 83.9}, {"member": "OH⁻", "ωB97M-V": 28.7, "PBE0-D3(BJ)": 24.9, "r²SCAN-D4": 21.9, "LC-ωPBE-D3(BJ)": 31.8, "CCSD(T)": 34.6, "ωB97M-V in C-PCM": 15.4}, {"member": "H₃O⁺ (hydrolysis)", "PBE0-D3(BJ)": 87.3, "r²SCAN-D4": 79.3, "LC-ωPBE-D3(BJ)": 89.1, "CCSD(T)": 104.8}]}]}